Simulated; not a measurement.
{"reaction": "ScCp2Cl + CH3 → ScCp2 + CH3Cl", "what": "Abstraction in the gas: CH3 takes Cl from Sc.", "abbreviations": {"Cp": "cyclopentadienyl, C5H5"}, "about": "One reaction of two uncharged molecules in the gas. The first is a precursor for atomic layer or chemical vapour deposition, a fragment of one or the product of its earlier exchanges, and the other a co-reactant, etchant, by-product or radical that it may meet. Such reactions run where doses overlap, and are only analogues of those on a surface. The reaction was listed by rule, so the same pair may react faster in another way, and its molecules may never have been made. Each is taken as a monomer, though some, such as BH3 and many of Al's, dimerise. Formulas show which atoms are joined, and no multiple bonds.", "method": {"program": "PySCF 2.15.1, in Gaussian basis sets with density fitting. Elements beyond Kr have scalar-relativistic core potentials, and lighter ones no relativity.", "search": "The learned potential OrbMol-v2 searched each molecule's shapes, conformers and spins. It sought the path from random guesses with the bonds half made, and by drawing the free molecules together, and followed each saddle down on both sides. Isomers of one complex are taken to interconvert freely.", "structures": "The lowest few forms of each molecule and the lowest path's saddles were relaxed in ωB97X-D3(BJ), in def2-TZVP with def2-SVP on C and H. So were that path's intermediates, and the reactants' complex and the deepest one where the potential binds them by over 34 kJ/mol, in one whole spin. That functional also gave the harmonic vibrations (by finite differences), the dipoles, the Mayer bond orders and the Hirshfeld charges, whose free atoms are spherical, spin-restricted Hartree–Fock ones.", "energies": "Single points on those structures in def2-TZVPD, with no counterpoise correction. ωB97M-V is the main method, and each molecule has the spin that is lowest in it. Open shells are unrestricted, and so is a singlet saddle, pair's complex or molecule with a partly filled d shell, where ωB97X-D3(BJ) finds that lower. Those states were tested for stability only in that functional, from which the others start. The d⁰ molecules of Cr, Ru and Os were tested too, unless a doubt says otherwise, but are taken as open shells only where all four functionals prefer that by 8 kJ/mol or more, since exact exchange favours it. Other singlet molecules are restricted and untested. r²SCAN has no exact exchange, and usually puts barriers too low. Spin–orbit coupling is left out, but for the levels of free O, OH and halogen atoms, which are from separate first-order PBE0 runs in our DFT code.", "thermal_terms": "Ideal gases at 1 bar, of rigid rotors with unscaled harmonic vibrations, each in one conformer. The entropy of modes under about 100 cm⁻¹ is damped by Grimme's formula. All the methods share these terms.", "rates": "Transition-state theory from the free reactants over each saddle, with Eckart's tunnelling. That is in series with their meeting, as hard spheres 5 Å across, and with the products' parting, by detailed balance with such a meeting (or for a single product, with its falling apart at kT/h). They're forward rates, in the limit of high pressure, with any complex in a steady state. An error of 10 kJ/mol changes one eightfold at 300 °C. The shared entropies' error can be tenfold too, and isn't in the spread."}, "known_errors": ["Against measurements on small molecules, ωB97M-V missed three of our five marks. Its reaction enthalpies are off by 7 kJ/mol on average (8%) in 27 cases with no transition metal, which passed, and by 20 (24%) in 14 with one, which missed. Its 16 rates of abstraction are off threefold on average, which passed. Its 12 other rates are off twentyfold, and their changes between like cases by 106%, which missed. The worst are its only two of transition metals: Ti(NMe2)4 with NH3 is ten million times too slow, for no known reason, and Fe(CO)4 with H2, which changes spin, 20,000 times too fast. Its 20 activation energies are off by 7 kJ/mol (42%), which missed. In that order CCSD(T), which lacks that Ti case, is off by 6%, 16%, elevenfold, eightfold and 21%. Four more cases have no calculated rate. Nearly all the rates are of silanes and germanes, and none is of Mo, W, Ru, Rh or Ir, nor of an exchange between centres, a silylation, an addition to an oxo or a transfer of O.", "In 47 random cases with a rate, most of them small, a separate search from other random starts gave one over ten times higher in 1 (2%), by 300,000 times, and over ten times lower in 2.", "DFT refines only the potential's lowest saddle for a stage, unless that fails. "], "molecules": {"ScCp2Cl": {"spin": "singlet", "reacting_bonds": ["Sc–Cl 2.37 Å, order 1.00"], "charges_e": ["Sc +0.44"], "dipole_D": 3.62, "symmetry_number": 1}, "CH3": {"spin": "doublet", "dipole_D": 0.0, "symmetry_number": 6}, "ScCp2": {"spin": "doublet", "charges_e": ["Sc +0.34"], "dipole_D": 0.02, "symmetry_number": 10}, "CH3Cl": {"spin": "singlet", "reacting_bonds": ["C–Cl 1.77 Å, order 0.97"], "charges_e": ["C -0.08"], "dipole_D": 1.95, "symmetry_number": 3}}, "reaction_enthalpy_at_298_K_kJ_mol": {"ωB97M-V": 125.6, "PW6B95-D3(BJ)": 130.0, "PBE0-D3(BJ)": 127.4, "r²SCAN-D4": 153.2, "range": "27.6 kJ/mol, 21% of their mean size", "signs": "agree"}, "of_which_zero_point_kJ_mol": 10.4, "ωB97M-V_reaction_free_energy_at_1_bar_kJ_mol": {"100 °C": 122.7, "200 °C": 123.0, "300 °C": 123.6, "400 °C": 124.4}, "paths": [{"whole_spin": "doublet", "tries": 200, "path": "The lowest found. A lower one may exist.", "stages": [{"saddle_between": "the reactants' complex and the products' complex, by descents in DFT", "imaginary_mode_cm-1": "691i", "enthalpy_over_the_free_reactants_at_298_K_kJ_mol": {"ωB97M-V": 108.4, "PW6B95-D3(BJ)": 89.1, "PBE0-D3(BJ)": 86.4, "r²SCAN-D4": 86.4, "range": "22.0 kJ/mol, 24% of their mean size", "signs": "agree"}, "of_which_zero_point_kJ_mol": 11.5, "entropy_at_298_K_J_mol_K": -140.7, "parting": ["Sc–Cl 2.42 Å, order 0.79"], "forming": ["C–Cl 2.04 Å, order 0.55"], "other_bonds_between_the_two": ["Sc–C 3.82 Å, order 0.17"], "charge_on_the_first_reactants_atoms_e": -0.03, "spin_on_them": 0.63, "structure_Å": "Sc 0.00 0.00 0.00; C 1.35 -1.87 0.84; H 1.16 -2.27 1.83; C 0.75 -2.31 -0.36; H 0.00 -3.10 -0.45; C 1.25 -1.53 -1.43; H 0.98 -1.62 -2.48; C 2.19 -0.60 -0.89; H 2.76 0.14 -1.44; C 2.25 -0.82 0.51; H 2.87 -0.26 1.22; C -2.12 0.46 -1.19; H -2.10 0.79 -2.22; C -2.15 -0.89 -0.74; H -2.15 -1.77 -1.38; C -2.15 -0.89 0.67; H -2.17 -1.77 1.32; C -2.13 0.47 1.11; H -2.14 0.81 2.14; C -2.12 1.29 -0.04; H -2.08 2.38 -0.05; Cl 0.94 2.18 0.46; C 1.26 2.68 2.42; H 1.92 1.90 2.80; H 1.71 3.68 2.40; H 0.26 2.66 2.87"}], "lowest_complexes_found": [{"what": "the reactants' complex", "enthalpy_over_the_free_reactants_at_298_K_kJ_mol": {"ωB97M-V": -19.3, "PW6B95-D3(BJ)": -23.3, "PBE0-D3(BJ)": -19.5, "r²SCAN-D4": -20.0, "range": "4.0 kJ/mol, 19% of their mean size", "signs": "agree"}, "entropy_at_298_K_J_mol_K": -128.3, "parting": ["Sc–Cl 2.38 Å, order 0.99"], "forming": ["C–Cl 3.37 Å, order 0.00"], "other_bonds_between_the_two": ["Sc–C 2.83 Å, order 0.30"], "charge_on_the_first_reactants_atoms_e": -0.13, "spin_on_them": 0.15}]}], "rates": {"°C": [100, 200, 300, 400], "log10_rate_constant_cm3_per_molecule_and_s": {"ωB97M-V": [-29.0, -25.8, -23.6, -22.1], "PW6B95-D3(BJ)": [-27.3, -23.9, -21.9, -20.6], "PBE0-D3(BJ)": [-26.9, -23.6, -21.7, -20.4], "r²SCAN-D4": [-30.5, -26.0, -23.1, -21.2], "range": [3.6, 2.4, 1.9, 1.7]}, "ωB97M-V_log10_chance_per_collision": [-19.8, -16.6, -14.5, -13.0], "ωB97M-V_limited_at_300_°C_by": "a saddle", "ωB97M-V_tunnelling_factor_at_the_highest_saddle": [1.0, 1.0, 1.0, 1.0]}, "run_times": ["search over shapes, conformers and spins, with the learned potential OrbMol-v2, 4 runs (4 to 22 atoms): 13 to 123 s each on 4 vCPUs (AMD EPYC, Intel Xeon).", "ωB97X-D3(BJ) relaxations and vibrations, and single points in four functionals, in PySCF, 2 runs (21 to 22 atoms): 3,565 to 3,930 s each on 8 vCPUs (AMD EPYC).", "ωB97X-D3(BJ) relaxations and vibrations, and single points in four functionals, in PySCF, 2 runs (4 to 5 atoms): 17 to 38 s each on 4 vCPUs (AMD EPYC).", "search for a reaction's path, with the learned potential OrbMol-v2, 2 runs (26 atoms): 1,453 to 1,918 s each on 16 vCPUs (AMD EPYC).", "ωB97X-D3(BJ) saddle search and vibrations, and single points in four functionals, in PySCF (26 atoms): 8,553 s on 16 vCPUs (Intel Xeon).", "ωB97X-D3(BJ) relaxation of a complex, its vibrations, and single points in four functionals, in PySCF (26 atoms): 3,459 s on 16 vCPUs (AMD EPYC)."]}